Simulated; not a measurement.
{"material": "Fm-3m LiI(100) on Fddd Ag₂SO₄(001)", "family": "junctions of semiconductors and insulators", "design": {"substrate": "Ag2SO4", "film": "LiI", "fit": 1}, "method": "One abrupt interface between two stoichiometric slabs in vacuum, at 0 K, with the film strained to the substrate. Indices are on the axes of each space group's standard setting. Each crystal was relaxed beforehand in r²SCAN+rVV10 in VASP. The learned potential PET-MAD ranked its faces and endings, and with D3 chose the arrangement, and but for magnetic metals and some other magnets set the film's thinning and inner displacements and each slab's far face, which DFT holds as they are. r²SCAN+rVV10 in our DFT code (PAW, 480 eV, dipole correction) relaxed up to 6 Å on each side of the interface, and the same atoms of each slab alone, for up to three pairs of endings. The values are those of the pair with the highest work of separation less the cost of its two cuts, which is the potential's less what the bare slabs gain in DFT. Band edges are those of the unstrained bulk crystals in HSE06, plus any spin–orbit shift from r²SCAN in VASP, lined up by the atoms' potentials in each slab's middle, and followed to the interface along any field there.", "check_against_measurements": {"summary": "The valence offsets were compared with published measurements on 103 pairs, whatever face was measured, and the conduction offsets on 40, many of them derived from measured gaps. They were 0.91 and 0.93 eV off (root mean square). Half of the valence offsets were within 0.38 eV, but 19 missed by over 1 eV, and the worst by 3.9 eV. Sorted afterwards, those with a face that is said to be made neutral by a partly filled plane, or with a warning of a field, did no better than predicting no change, and those with a gap of over 6 eV were about 1.2 eV off. The work and the dipole are unchecked. About a fifth of the library was added after this comparison: most of its magnets, ordered alloys and semimetals, every crystal of over 24 atoms, and those with Pr, Nd or a noble gas.", "properties": {"valence offset": {"bar": "missed, with a mean error in a change of 0.92 eV, against a bar of 0.35 and 1.76 for predicting no change", "least_change_taken_as_resolved": "0.95 eV"}, "conduction offset": {"bar": "missed, with a mean error in a change of 0.70 eV, against a bar of 0.35 and 1.42 for predicting no change", "least_change_taken_as_resolved": "0.95 eV"}}}, "known_limit": "Our DFT code often warns that a k-mesh, which is shifted off Γ, lacks the crystal's symmetry. For 107 bulk crystals with that warning, the HSE06 gaps were within 0.1 eV of VASP's. Its effect on the slabs is untested.", "warnings": ["Nothing tests how far the two crystals would react in time, or whether this interface could be grown. Other faces, endings or oxygen contents can give very different values."], "substrate": {"formula": "Ag2SO4", "space_group": "Fddd", "lattice_lengths_A": [5.774, 10.155, 12.617], "face": "(001)", "cells_in_the_ending": 1, "outer_planes_before_relaxing": "O₂, Ag₂S at 0.9 Å, O₂ at 1.7 Å", "on_the_relaxed_bare_face": "each element's outermost atom lies at a depth of 0.0 Å for O, 0.8 Å for S and 0.9 Å for Ag", "hse06_gap_eV": 3.16, "r2scan_rvv10_gap_without_spin_orbit_coupling_eV": 1.77, "spin_orbit_coupling_included": true, "bare_ionisation_energy_eV": 7.13, "bare_electron_affinity_eV": 3.97}, "film": {"formula": "LiI", "space_group": "Fm-3m", "lattice_lengths_A": [5.97, 5.97, 5.97], "face": "(100)", "cells_in_the_ending": 1, "outer_planes_before_relaxing": "LiI, LiI at 3.0 Å", "on_the_relaxed_bare_face": "each element's outermost atom lies at a depth of 0.0 Å for I and 0.3 Å for Li", "note": "The lattice lengths are the unstrained crystal's, and the bare levels the strained film's.", "hse06_gap_eV": 4.96, "r2scan_rvv10_gap_without_spin_orbit_coupling_eV": 4.96, "spin_orbit_coupling_included": true, "bare_ionisation_energy_eV": 6.15, "bare_electron_affinity_eV": 1.18}, "fit": "5 cells of LiI(100) on 3 of Ag₂SO₄(001), with [001] along [110], in 88.0 Å² and 196 atoms; the film is strained by +1.0% and −2.3% in the plane and +0.7% along its normal", "values": {"valence_offset_eV": 0.4, "conduction_offset_eV": 2.2, "work_of_separation_J_per_m2": 0.69, "shortest_distance_across_A": 1.9, "interface_dipole_eV": -0.58, "alignment": "staggered (type II), with the lower conduction edge in Ag₂SO₄ and the higher valence edge in LiI"}, "standard_errors": {}, "definitions": {"valence_offset_eV": "The film's valence edge less the substrate's.", "conduction_offset_eV": "The film's conduction edge less the substrate's.", "work_of_separation_J_per_m2": "The energy to part the interface into two relaxed slabs, with the film still strained.", "shortest_distance_across_A": "The shortest distance between an atom of the substrate and one of the film.", "interface_dipole_eV": "How far joining raises the film's levels against the substrate's, from where a common vacuum level puts them."}, "search": ["the learned potential PET-MAD, with D3's dispersion, relaxed 32 placings, and has a work of separation of 0.68 J/m² for this one", "Ag₂SO₄ ends, before relaxing and in one cell of its face, in O₂, Ag₂S at 0.9 Å, O₂ at 1.7 Å", "LiI ends, before relaxing and in one cell of its face, in LiI, LiI at 3.0 Å"], "other_endings": [], "bonding": "shortest distance across 1.90 Å (Li–O, the film's atom first); contacts within 1.17 times their covalent radii and 0.7 Å of both atoms' shortest: Li–O 5.7 per nm² at 1.90–1.94 Å, I–Ag 6.8 per nm² at 2.86–3.17 Å", "structure": {"cell_A": [[2.887, 5.078, 0.0], [-14.436, 5.078, 0.0], [0.0, 0.0, 51.2]], "symbols": "O O Ag Ag S O O O O Ag Ag S O O O O Ag Ag S O O O O Ag Ag S O O O O Ag Ag S O O O O Ag Ag S O O O O Ag Ag S O O O O Ag Ag S O O O O Ag Ag S O O O O Ag Ag S O O O O Ag Ag S O O O O Ag Ag S O O O O Ag Ag S O O O O Ag Ag S O O O O Ag Ag S O O O O Ag Ag S O O O O Ag Ag S O O O O Ag Ag S O O Li I Li I Li I Li I Li I Li I Li I Li I Li I Li I Li I Li I Li I Li I Li I Li I Li I Li I Li I Li I Li I Li I Li I Li I Li I Li I Li I Li I Li I Li I Li I Li I Li I Li I Li I", "substrate_atoms": 126, "positions_from_the_learned_potential_A": [[-6.37, 6.73, 6.78], [-8.07, 8.5, 6.78], [-10.03, 9.39, 7.71], [-4.39, 5.89, 7.71], [-7.22, 7.62, 7.61], [-9.23, 3.41, 8.47], [-8.08, 6.75, 8.49], [-9.52, 9.29, 10.07], [-4.92, 5.94, 10.07], [-8.71, 3.27, 10.85], [-8.62, 6.89, 10.86], [-5.77, 5.08, 10.93], [-6.62, 5.95, 11.79], [-10.7, 4.21, 11.79], [-9.26, 6.75, 13.22], [-8.06, 3.41, 13.22], [-10.1, 4.38, 14.08], [-7.22, 5.78, 14.08], [-4.33, 7.62, 14.08], [-9.26, 8.48, 14.94], [-5.17, 6.75, 14.94], [-9.51, 4.21, 16.38], [-7.82, 5.95, 16.38], [-8.66, 8.31, 17.24], [-5.77, 6.92, 17.24], [-2.89, 5.08, 17.24], [-3.73, 5.95, 18.09], [-10.7, 9.29, 18.09], [-6.58, 6.6, 19.59], [-7.86, 8.66, 19.62], [-10.12, 9.22, 20.44], [-4.31, 6.04, 20.41], [-7.21, 7.63, 20.48], [-6.16, 8.22, 21.34], [-8.25, 7.0, 21.34], [-12.82, 4.55, 22.93], [-4.51, 5.57, 22.83], [-8.41, 3.53, 23.76], [-8.83, 6.49, 23.66], [-5.8, 5.25, 23.49], [-6.4, 6.47, 24.07], [-8.05, 8.73, 24.17], [-12.15, 6.73, 6.78], [0.59, 3.42, 6.78], [-1.37, 4.31, 7.71], [-10.17, 5.89, 7.71], [-12.99, 7.62, 7.61], [-12.12, 8.48, 8.47], [0.58, 1.67, 8.49], [-0.85, 4.21, 10.07], [-10.7, 5.94, 10.07], [-11.6, 8.35, 10.85], [0.04, 1.81, 10.86], [-11.55, 5.08, 10.93], [-12.39, 5.95, 11.79], [0.84, 4.21, 11.79], [-0.6, 1.67, 13.22], [-10.95, 8.48, 13.22], [1.44, 4.38, 14.08], [-12.99, 5.78, 14.08], [-10.1, 7.62, 14.08], [-0.6, 3.41, 14.94], [-10.95, 6.75, 14.94], [2.04, 4.21, 16.38], [-13.59, 5.95, 16.38], [-0.0, 3.24, 17.24], [-11.55, 6.92, 17.24], [-8.66, 5.08, 17.24], [-9.51, 5.95, 18.09], [-2.04, 4.21, 18.09], [-12.28, 6.56, 19.55], [0.72, 3.43, 19.69], [-1.37, 4.43, 20.46], [-10.05, 5.95, 20.32], [-12.99, 7.47, 20.48], [-12.01, 8.13, 21.4], [0.49, 1.58, 21.29], [-0.05, 3.93, 22.67], [-10.57, 5.37, 22.53], [-11.62, 8.24, 23.91], [0.14, 1.74, 23.69], [-11.51, 4.87, 23.54], [-11.68, 5.94, 24.57], [1.26, 5.08, 24.38], [-3.49, 1.65, 6.78], [-5.18, 3.42, 6.78], [-7.15, 4.31, 7.71], [-1.51, 0.81, 7.71], [-4.33, 2.54, 7.61], [-3.45, 3.41, 8.47], [-2.31, 6.75, 8.49], [-6.63, 4.21, 10.07], [-2.03, 0.87, 10.07], [-2.94, 3.27, 10.85], [-2.84, 6.89, 10.86], [-0.0, 5.08, 10.93], [-0.84, 5.95, 11.79], [-4.93, 4.21, 11.79], [-3.49, 6.75, 13.22], [-2.29, 3.41, 13.22], [-4.33, 4.38, 14.08], [-1.44, 5.78, 14.08], [-1.44, 2.54, 14.08], [-6.37, 3.41, 14.94], [-2.29, 1.67, 14.94], [-3.73, 4.21, 16.38], [-2.04, 5.95, 16.38], [-5.77, 3.24, 17.24], [-2.89, 1.84, 17.24], [2.89, 5.08, 17.24], [-0.84, 0.87, 18.09], [-7.82, 4.21, 18.09], [-3.57, 1.64, 19.66], [-5.05, 3.56, 19.53], [-7.27, 4.26, 20.31], [-1.49, 0.67, 20.46], [-4.3, 2.67, 20.46], [-3.35, 3.5, 21.24], [-5.25, 2.0, 21.38], [-6.74, 4.63, 22.53], [-2.75, 1.26, 22.67], [-3.03, 3.42, 23.69], [-2.88, 7.01, 23.86], [0.03, 5.13, 23.52], [-1.2, 5.18, 24.37], [-5.55, 4.23, 24.55], [-2.01, 4.65, 44.14], [-3.46, 2.11, 44.42], [-3.45, 2.11, 41.48], [-2.01, 4.65, 41.34], [-2.02, 4.65, 38.41], [-3.46, 2.11, 38.41], [-3.46, 2.11, 35.41], [-2.02, 4.65, 35.41], [-2.02, 4.65, 32.4], [-3.46, 2.11, 32.4], [-3.39, 2.22, 29.49], [-1.92, 4.73, 29.43], [-1.71, 4.97, 26.23], [-3.28, 2.53, 26.43], [-7.21, 7.69, 44.14], [-8.65, 5.15, 44.42], [-8.64, 5.16, 41.48], [-7.21, 7.7, 41.34], [-7.22, 7.7, 38.41], [-8.66, 5.16, 38.41], [-8.66, 5.16, 35.41], [-7.22, 7.7, 35.41], [-7.22, 7.7, 32.4], [-8.66, 5.16, 32.4], [-8.65, 5.15, 29.51], [-7.21, 7.7, 29.3], [-7.65, 8.02, 25.94], [-8.65, 5.16, 26.3], [-6.06, 3.63, 44.14], [-4.61, 6.17, 44.42], [-4.6, 6.18, 41.48], [-6.06, 3.63, 41.34], [-6.06, 3.63, 38.41], [-4.62, 6.17, 38.41], [-4.62, 6.17, 35.41], [-6.06, 3.63, 35.41], [-6.06, 3.63, 32.4], [-4.62, 6.17, 32.4], [-4.5, 6.33, 29.39], [-5.98, 3.8, 29.45], [-5.73, 4.11, 26.43], [-4.15, 6.52, 26.51], [-0.86, 0.58, 44.14], [0.58, 3.12, 44.42], [0.59, 3.13, 41.48], [-0.86, 0.59, 41.34], [-0.87, 0.59, 38.41], [0.58, 3.13, 38.41], [0.58, 3.13, 35.41], [-0.87, 0.59, 35.41], [-0.87, 0.59, 32.4], [0.58, 3.13, 32.4], [0.51, 3.03, 29.51], [-0.95, 0.52, 29.44], [1.65, 5.4, 26.25], [0.47, 2.66, 26.4], [-11.25, 6.68, 44.14], [-9.81, 9.21, 44.42], [-9.8, 9.22, 41.48], [-11.25, 6.68, 41.34], [-11.26, 6.68, 38.41], [-9.82, 9.22, 38.41], [-9.82, 9.22, 35.41], [-11.26, 6.68, 35.41], [-11.26, 6.68, 32.4], [-9.82, 9.22, 32.4], [-9.92, 9.06, 29.48], [-11.34, 6.5, 29.47], [-11.55, 6.19, 26.46], [-10.27, 8.87, 26.62]], "relaxed_positions_A": [[-6.37, 6.73, 6.78], [-8.07, 8.5, 6.78], [-10.03, 9.39, 7.71], [-4.39, 5.89, 7.71], [-7.22, 7.62, 7.61], [-9.23, 3.41, 8.47], [-8.08, 6.75, 8.49], [-9.52, 9.29, 10.07], [-4.92, 5.94, 10.07], [-8.71, 3.27, 10.85], [-8.62, 6.89, 10.86], [-5.77, 5.08, 10.93], [-6.62, 5.95, 11.79], [-10.7, 4.21, 11.79], [-9.26, 6.75, 13.22], [-8.06, 3.41, 13.22], [-10.1, 4.38, 14.08], [-7.22, 5.78, 14.08], [-4.33, 7.62, 14.08], [-9.26, 8.48, 14.94], [-5.17, 6.75, 14.94], [-9.51, 4.21, 16.38], [-7.82, 5.95, 16.38], [-8.66, 8.31, 17.24], [-5.77, 6.92, 17.24], [-2.89, 5.08, 17.24], [-3.73, 5.95, 18.09], [-10.7, 9.29, 18.09], [-6.56, 6.62, 19.55], [-7.89, 8.65, 19.58], [-10.11, 9.28, 20.44], [-4.32, 5.96, 20.42], [-7.21, 7.63, 20.44], [-6.19, 8.25, 21.3], [-8.24, 6.97, 21.29], [-12.86, 4.56, 22.91], [-4.48, 5.56, 22.81], [-8.42, 3.55, 23.71], [-8.83, 6.48, 23.6], [-5.78, 5.26, 23.46], [-6.39, 6.49, 24.0], [-8.08, 8.72, 24.13], [-12.15, 6.73, 6.78], [0.59, 3.42, 6.78], [-1.37, 4.31, 7.71], [-10.17, 5.89, 7.71], [-12.99, 7.62, 7.61], [-12.12, 8.48, 8.47], [0.58, 1.67, 8.49], [-0.85, 4.21, 10.07], [-10.7, 5.94, 10.07], [-11.6, 8.35, 10.85], [0.04, 1.81, 10.86], [-11.55, 5.08, 10.93], [-12.39, 5.95, 11.79], [0.84, 4.21, 11.79], [-0.6, 1.67, 13.22], [-10.95, 8.48, 13.22], [1.44, 4.38, 14.08], [-12.99, 5.78, 14.08], [-10.1, 7.62, 14.08], [-0.6, 3.41, 14.94], [-10.95, 6.75, 14.94], [2.04, 4.21, 16.38], [-13.59, 5.95, 16.38], [0.0, 3.24, 17.24], [-11.55, 6.92, 17.24], [-8.66, 5.08, 17.24], [-9.51, 5.95, 18.09], [-2.04, 4.21, 18.09], [-12.27, 6.57, 19.51], [0.73, 3.44, 19.64], [-1.37, 4.45, 20.45], [-10.06, 5.88, 20.31], [-12.99, 7.48, 20.44], [-12.01, 8.14, 21.35], [0.49, 1.6, 21.24], [-0.09, 3.94, 22.61], [-10.61, 5.39, 22.5], [-11.64, 8.21, 23.83], [0.14, 1.75, 23.64], [-11.54, 4.87, 23.52], [-11.7, 5.93, 24.56], [1.26, 5.05, 24.33], [-3.49, 1.65, 6.78], [-5.18, 3.42, 6.78], [-7.15, 4.31, 7.71], [-1.51, 0.81, 7.71], [-4.33, 2.54, 7.61], [-3.45, 3.41, 8.47], [-2.31, 6.75, 8.49], [-6.63, 4.21, 10.07], [-2.03, 0.87, 10.07], [-2.94, 3.27, 10.85], [-2.84, 6.89, 10.86], [-0.0, 5.08, 10.93], [-0.84, 5.95, 11.79], [-4.93, 4.21, 11.79], [-3.49, 6.75, 13.22], [-2.29, 3.41, 13.22], [-4.33, 4.38, 14.08], [-1.44, 5.78, 14.08], [-1.44, 2.54, 14.08], [-6.37, 3.41, 14.94], [-2.29, 1.67, 14.94], [-3.73, 4.21, 16.38], [-2.04, 5.95, 16.38], [-5.77, 3.24, 17.24], [-2.89, 1.84, 17.24], [2.89, 5.08, 17.24], [-0.84, 0.87, 18.09], [-7.82, 4.21, 18.09], [-3.58, 1.64, 19.61], [-5.07, 3.55, 19.5], [-7.26, 4.31, 20.3], [-1.49, 0.64, 20.45], [-4.31, 2.66, 20.42], [-3.36, 3.49, 21.2], [-5.25, 1.97, 21.35], [-6.7, 4.62, 22.49], [-2.71, 1.26, 22.62], [-3.04, 3.42, 23.63], [-2.85, 7.04, 23.8], [0.03, 5.13, 23.46], [-1.2, 5.21, 24.31], [-5.55, 4.26, 24.55], [-2.01, 4.64, 44.22], [-3.46, 2.1, 44.5], [-3.45, 2.11, 41.56], [-2.01, 4.65, 41.42], [-2.02, 4.65, 38.49], [-3.46, 2.11, 38.49], [-3.46, 2.11, 35.49], [-2.02, 4.65, 35.49], [-2.02, 4.65, 32.48], [-3.46, 2.11, 32.48], [-3.41, 2.21, 29.56], [-1.93, 4.71, 29.47], [-1.73, 5.01, 26.17], [-3.27, 2.56, 26.36], [-7.21, 7.69, 44.22], [-8.65, 5.15, 44.5], [-8.64, 5.16, 41.56], [-7.21, 7.69, 41.42], [-7.22, 7.69, 38.49], [-8.66, 5.15, 38.49], [-8.66, 5.15, 35.49], [-7.22, 7.69, 35.49], [-7.22, 7.69, 32.48], [-8.66, 5.15, 32.48], [-8.65, 5.15, 29.58], [-7.21, 7.69, 29.36], [-7.64, 7.98, 25.88], [-8.65, 5.16, 26.22], [-6.05, 3.63, 44.22], [-4.61, 6.16, 44.5], [-4.6, 6.17, 41.56], [-6.06, 3.63, 41.42], [-6.06, 3.63, 38.49], [-4.62, 6.17, 38.49], [-4.62, 6.17, 35.49], [-6.06, 3.63, 35.49], [-6.06, 3.63, 32.48], [-4.62, 6.17, 32.48], [-4.51, 6.31, 29.44], [-5.98, 3.78, 29.49], [-5.75, 4.11, 26.43], [-4.15, 6.54, 26.49], [-0.86, 0.58, 44.22], [0.59, 3.12, 44.5], [0.6, 3.13, 41.56], [-0.86, 0.58, 41.42], [-0.86, 0.58, 38.49], [0.58, 3.12, 38.49], [0.58, 3.12, 35.49], [-0.86, 0.58, 35.49], [-0.86, 0.58, 32.48], [0.58, 3.12, 32.48], [0.53, 3.03, 29.58], [-0.95, 0.53, 29.48], [1.69, 5.36, 26.2], [0.46, 2.63, 26.34], [-11.25, 6.67, 44.22], [-9.81, 9.21, 44.5], [-9.8, 9.22, 41.56], [-11.25, 6.68, 41.42], [-11.26, 6.68, 38.49], [-9.81, 9.22, 38.49], [-9.81, 9.22, 35.49], [-11.26, 6.68, 35.49], [-11.26, 6.68, 32.48], [-9.81, 9.22, 32.48], [-9.91, 9.07, 29.51], [-11.33, 6.52, 29.52], [-11.54, 6.2, 26.45], [-10.27, 8.86, 26.61]], "largest_force_eV_per_A": 0.044}, "notes_on_the_results": {"warnings": ["Alone, the slab of Ag₂SO₄ carries a field, by which its bare levels were moved 0.13 eV."]}, "run_times": ["structure search with the learned potential PET-MAD and D3 (196 atoms): 811 s on 16 vCPUs (AMD EPYC).", "r²SCAN+rVV10 potentials and edges of a bulk crystal in our DFT code, 2 runs (2 to 14 atoms): 4 to 7 s each on 16 vCPUs (AMD EPYC).", "HSE06 band edges of a bulk crystal in our DFT code, 2 runs (2 to 14 atoms): 6 to 24 s each on 16 vCPUs (AMD EPYC).", "r²SCAN+rVV10 relaxation of a slab in our DFT code, 3 runs (70 to 196 atoms): 82 to 969 s each on 16 vCPUs (Intel Xeon).", "r²SCAN+rVV10 single point of a slab in our DFT code, 3 runs (70 to 196 atoms): 66 to 422 s each on 16 vCPUs (Intel Xeon)."]}